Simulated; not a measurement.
{"property": "segregation of a dopant, solute or vacancy to a planar fault", "host": "ZnSe", "host_structure": "zinc-blende", "fault": "intrinsic stacking fault on (1 1 1)", "guest": "interstitial Na, at a charge of +1", "series": ["Interstitials at the intrinsic stacking fault on (1 1 1) in zinc-blende ZnSe"], "definition": "A segregation energy is that of the cell with the guest at a site, less that with it at the reference, 11.9 Å from the fault's middle. A negative one means that the fault binds the guest. The cell has a uniform background of opposite charge, and no free carriers. The record is for this charge alone, which needn't be the stable one. The fault is polar: in r²SCAN an electron's potential energy steps by +0.013 eV across it, as the height rises towards the cation face. So a positive guest lies 0.013 eV higher anywhere below the fault, until free carriers screen the step. Its energies are shifted to count from the crystal on the other side, with the repeated cell's own field taken out. Every method takes r²SCAN's step, so they agree more than they otherwise would.", "method": "r²SCAN, with plane waves and PAW, in a fixed periodic cell of 192 sites, in which the faults lie 26 Å apart and the guest 13.9 Å from its images. The learned potential PET-MAD, which knows no charge, relaxed 28 starts, in the empty spheres and bonds near the fault and far from it. r²SCAN relaxed every atom from 20 starts, among them the potential's lowest forms, shaken and without symmetry. The plane waves faded out smoothly about a cutoff of 450 eV, with Gaussian smearing of 0.01 eV, and energies are taken to zero width. The k-mesh was 2×2×1, shifted off Γ. The DFT code's search for lower electronic states ran on each final structure, and included magnetic ones. HSE06 and PBEsol repeated the main sites as single points on r²SCAN's structures, at 300 and 300 eV. The structures were scaled by 0.994 for PBEsol, which brings the pure host to that functional's own volume. There is no spin–orbit coupling, and no vibration or temperature. Neighbours are listed out to 2.99 Å, or to 1.22 times the nearest one's distance if that is more.", "known_errors": "No segregation energy has been checked against a measurement. Wider or longer cells moved ten guests' energies by 0.003 eV (3%) on average, and at most by 0.019. A search with about three times the starts, and harder shakes, changed one of 32 cases drawn at random by over 0.01 eV: an interstitial H, by 0.08. None of those guests had a lone pair.", "segregation_energy_on_the_lowest_site_found_in_the_fault's_own_layers_eV": {"r2SCAN": -0.327, "HSE06": -0.329, "PBEsol": -0.324}, "agreement": "The methods agree on the sign. They span 0.005, or 2% of their mean size.", "sites": [{"height_ang": 1.48, "segregation_energy_eV": {"r2SCAN": -0.327, "HSE06": -0.329, "PBEsol": -0.324}, "r2SCAN": {"neighbours_ang": "3 Se at 2.747, 3 Zn at 2.762, 3 Se at 2.968, 3 Zn at 3.252", "bader_charge_e": 0.82, "gap_on_a_mesh_that_misses_the_band_edges_eV": 2.54}}, {"height_ang": -1.79, "segregation_energy_eV": {"r2SCAN": -0.319}, "r2SCAN": {"neighbours_ang": "3 Se at 2.745, 3 Zn at 2.762, 3 Se at 2.972, 3 Zn at 3.253", "bader_charge_e": 0.82, "gap_on_a_mesh_that_misses_the_band_edges_eV": 2.52}}, {"height_ang": 4.51, "segregation_energy_eV": {"r2SCAN": -0.009}, "r2SCAN": {"neighbours_ang": "4 Zn at 2.689, 6 Se at 2.839", "bader_charge_e": 0.81, "gap_on_a_mesh_that_misses_the_band_edges_eV": 2.52}}, {"height_ang": -4.51, "segregation_energy_eV": {"r2SCAN": 0.295}, "r2SCAN": {"neighbours_ang": "4 Se at 2.572, 6 Zn at 2.953", "bader_charge_e": 0.8, "gap_on_a_mesh_that_misses_the_band_edges_eV": 2.49}}, {"height_ang": -5.33, "segregation_energy_eV": {"r2SCAN": 0.006}, "r2SCAN": {"neighbours_ang": "4 Zn at 2.689, 3 Se at 2.837, 3 Se at 2.842", "bader_charge_e": 0.81, "gap_on_a_mesh_that_misses_the_band_edges_eV": 2.48}}, {"height_ang": 11.06, "segregation_energy_eV": {"r2SCAN": 0.0}, "r2SCAN": {"neighbours_ang": "4 Zn at 2.688, 6 Se at 2.840", "bader_charge_e": 0.81, "gap_on_a_mesh_that_misses_the_band_edges_eV": 2.46}}, {"height_ang": -11.06, "segregation_energy_eV": {"r2SCAN": 0.304}, "r2SCAN": {"neighbours_ang": "4 Se at 2.572, 6 Zn at 2.951", "bader_charge_e": 0.8, "gap_on_a_mesh_that_misses_the_band_edges_eV": 2.45}}, {"height_ang": -11.87, "role": "the reference", "stands_at_eV": 0.013, "r2SCAN": {"neighbours_ang": "4 Zn at 2.688, 6 Se at 2.840", "bader_charge_e": 0.81, "gap_on_a_mesh_that_misses_the_band_edges_eV": 2.45}}, {"height_ang": 11.87, "segregation_energy_eV": {"r2SCAN": 0.291}, "r2SCAN": {"neighbours_ang": "4 Se at 2.572, 6 Zn at 2.951", "bader_charge_e": 0.8, "gap_on_a_mesh_that_misses_the_band_edges_eV": 2.46}}], "clean_fault_r2SCAN": {"energy_mJ_per_m2": 18.9, "expansion_along_the_normal_ang": 0.024, "volume_for_each_site_ang3": 22.77}, "perfect_crystal_r2SCAN": {"space_group": "F-43m (216)", "unstrained_cell_to_which_the_indices_refer": {"a_ang": 5.667, "b_ang": 5.667, "c_ang": 5.667, "alpha": 90.0, "beta": 90.0, "gamma": 90.0}, "bulk_modulus_at_fixed_shape_and_sites_GPa": 65, "unstrained_gap_eV": 1.88}, "structures_r2SCAN": {"about": "The atoms are those nearest the guest, in Å from it, with z along the fault's normal.", "cell_ang": [[12.021, -6.94, 0.0], [0.0, 13.88, 0.0], [0.0, 0.0, 26.197]], "at_a_height_of_1.48_ang": ["Na 0.000 0.000 0.000", "Se -2.051 -1.184 1.392", "Se 0.000 2.369 1.392", "Se 2.051 -1.184 1.392", "Zn -2.178 -1.257 -1.143", "Zn 0.000 2.514 -1.143", "Zn 2.178 -1.257 -1.143", "Se -1.988 1.148 -1.881", "Se 0.000 -2.295 -1.881", "Se 1.988 1.148 -1.881", "Zn -2.040 1.178 2.243", "Zn 0.000 -2.356 2.243", "Zn 2.040 1.178 2.242"], "at_the_reference": ["Na 0.000 0.000 0.000", "Zn -2.193 1.266 -0.900", "Zn 0.000 -2.532 -0.901", "Zn 2.193 1.266 -0.900", "Zn 0.000 0.000 2.689", "Se -2.009 1.160 1.635", "Se 0.000 -2.320 1.635", "Se 2.009 1.160 1.635", "Se -2.004 -1.157 -1.648", "Se 0.000 2.314 -1.648", "Se 2.004 -1.157 -1.648"]}, "run_times": ["r²SCAN relaxation of the perfect crystal, in the DFT code (2 atoms): 9 s on 8 vCPUs (AMD EPYC).", "r²SCAN relaxation of a fault, with single points of it and of the perfect crystal, in the DFT code, 2 runs (16 to 28 atoms): 96 to 167 s each on 16 vCPUs (AMD EPYC).", "a search of a guest's sites and forms on the learned potential PET-MAD (192 atoms): 279 s on 16 vCPUs (AMD EPYC).", "r²SCAN runs of the wide cell without a guest, in the DFT code, 2 runs (192 atoms): 66 to 373 s each on 16 vCPUs (AMD EPYC).", "r²SCAN relaxation and single point of a guest at one site, in the DFT code, 20 runs (193 atoms): 513 to 2,195 s each on 16 vCPUs (AMD EPYC, Intel Xeon).", "HSE06 single points on r²SCAN's structures, in the DFT code (193 atoms): 4,564 s on 32 vCPUs (Intel Xeon).", "PBEsol search for the perfect crystal's volume, in the DFT code (2 atoms): 4 s on 8 vCPUs (AMD EPYC).", "PBEsol single points on r²SCAN's structures, in the DFT code, 2 runs (193 atoms): 380 to 786 s each on 16 vCPUs (AMD EPYC, Intel Xeon)."]}